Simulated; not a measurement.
{"reaction": "NbF5 + Ga(CH3)3 → Nb(CH3)F4 + Ga(CH3)2F", "what": "Exchange of ligands in the gas: F on Nb changes places with CH3 on the Ga of Ga(CH3)3.", "about": "One reaction of two uncharged molecules in the gas. The first is a precursor for atomic layer or chemical vapour deposition, a fragment of one or the product of its earlier exchanges, and the other a co-reactant, etchant, by-product or radical that it may meet. Such reactions run where doses overlap, and are only analogues of those on a surface. The reaction was listed by rule, so the same pair may react faster in another way, and its molecules may never have been made. Each is taken as a monomer, though some, such as BH3 and many of Al's, dimerise. Formulas show which atoms are joined, and no multiple bonds.", "method": {"program": "PySCF 2.15.1, in Gaussian basis sets with density fitting. Elements beyond Kr have scalar-relativistic core potentials, and lighter ones no relativity.", "search": "The learned potential OrbMol-v2 searched each molecule's shapes, conformers and spins. It sought the path from random guesses with the bonds half made, and by drawing the free molecules together, and followed each saddle down on both sides. Isomers of one complex are taken to interconvert freely.", "structures": "The lowest few forms of each molecule and the lowest path's saddles were relaxed in ωB97X-D3(BJ), in def2-TZVP with def2-SVP on C and H. So were that path's intermediates, and the reactants' complex and the deepest one where the potential binds them by over 34 kJ/mol, in one whole spin. That functional also gave the harmonic vibrations (by finite differences), the dipoles, the Mayer bond orders and the Hirshfeld charges, whose free atoms are spherical, spin-restricted Hartree–Fock ones.", "energies": "Single points on those structures in def2-TZVPD, with no counterpoise correction. ωB97M-V is the main method, and each molecule has the spin that is lowest in it. Open shells are unrestricted, and so is a singlet saddle, pair's complex or molecule with a partly filled d shell, where ωB97X-D3(BJ) finds that lower. Those states were tested for stability only in that functional, from which the others start. The d⁰ molecules of Cr, Ru and Os were tested too, unless a doubt says otherwise, but are taken as open shells only where all four functionals prefer that by 8 kJ/mol or more, since exact exchange favours it. Other singlet molecules are restricted and untested. r²SCAN has no exact exchange, and usually puts barriers too low. Spin–orbit coupling is left out, but for the levels of free O, OH and halogen atoms, which are from separate first-order PBE0 runs in our DFT code.", "CCSD(T)": "On restricted Hartree–Fock orbitals with a frozen core, in def2-TZVPP, plus MP2's change on going to def2-QZVPP. It isn't extrapolated to a complete basis. Transition metals' outer s and p shells, and the d shells of Ga to Br and In to I, are correlated in these valence bases with no counterpoise correction, which overbinds their saddles and complexes (by up to 26 kJ/mol, or 39%, in a few tests in MP2).", "thermal_terms": "Ideal gases at 1 bar, of rigid rotors with unscaled harmonic vibrations, each in one conformer. The entropy of modes under about 100 cm⁻¹ is damped by Grimme's formula. All the methods share these terms.", "rates": "Transition-state theory from the free reactants over each saddle, with Eckart's tunnelling. That is in series with their meeting, as hard spheres 5 Å across, and with the products' parting, by detailed balance with such a meeting (or for a single product, with its falling apart at kT/h). They're forward rates, in the limit of high pressure, with any complex in a steady state. An error of 10 kJ/mol changes one eightfold at 300 °C. The shared entropies' error can be tenfold too, and isn't in the spread."}, "known_errors": ["Against measurements on small molecules, ωB97M-V missed three of our five marks. Its reaction enthalpies are off by 7 kJ/mol on average (8%) in 27 cases with no transition metal, which passed, and by 20 (24%) in 14 with one, which missed. Its 16 rates of abstraction are off threefold on average, which passed. Its 12 other rates are off twentyfold, and their changes between like cases by 106%, which missed. The worst are its only two of transition metals: Ti(NMe2)4 with NH3 is ten million times too slow, for no known reason, and Fe(CO)4 with H2, which changes spin, 20,000 times too fast. Its 20 activation energies are off by 7 kJ/mol (42%), which missed. In that order CCSD(T), which lacks that Ti case, is off by 6%, 16%, elevenfold, eightfold and 21%. Four more cases have no calculated rate. Nearly all the rates are of silanes and germanes, and none is of Mo, W, Ru, Rh or Ir, nor of an exchange between centres, a silylation, an addition to an oxo or a transfer of O.", "In 47 random cases with a rate, most of them small, a separate search from other random starts gave one over ten times higher in 1 (2%), by 300,000 times, and over ten times lower in 2.", "DFT refines only the potential's lowest saddle for a stage, unless that fails. "], "molecules": {"NbF5": {"spin": "singlet", "reacting_bonds": ["Nb–F 1.87 Å, order 0.93"], "charges_e": ["Nb +1.16"], "dipole_D": 0.01, "symmetry_number": 6}, "Ga(CH3)3": {"spin": "singlet", "reacting_bonds": ["Ga–C 1.97 Å, order 1.03"], "charges_e": ["Ga +0.52"], "dipole_D": 0.0, "symmetry_number": 6}, "Nb(CH3)F4": {"spin": "singlet", "reacting_bonds": ["Nb–C 2.12 Å, order 1.11"], "charges_e": ["Nb +1.06"], "dipole_D": 1.65, "symmetry_number": 2}, "Ga(CH3)2F": {"spin": "singlet", "reacting_bonds": ["Ga–F 1.78 Å, order 0.93"], "charges_e": ["Ga +0.59"], "dipole_D": 2.86, "symmetry_number": 2}}, "reaction_enthalpy_at_298_K_kJ_mol": {"ωB97M-V": 27.2, "PW6B95-D3(BJ)": 23.1, "PBE0-D3(BJ)": 27.6, "r²SCAN-D4": 32.1, "CCSD(T)": 28.8, "range": "9.0 kJ/mol, 32% of their mean size", "signs": "agree"}, "of_which_zero_point_kJ_mol": 0.1, "reaction_entropy_at_298_K_J_mol_K": 19.2, "ωB97M-V_reaction_free_energy_at_1_bar_kJ_mol": {"100 °C": 19.9, "200 °C": 17.8, "300 °C": 15.7, "400 °C": 13.6}, "paths": [{"whole_spin": "singlet", "tries": 64, "path": "The lowest found. A lower one may exist.", "stages": [{"no_barrier": "On the potential the free reactants can fall together into an intermediate with both the old and the new bonds with no barrier. ωB97X-D3(BJ) single points at 21 places on that approach, from +2 to -72 kJ/mol over those molecules in their lowest spins, show none over 4 kJ/mol, though one between two of them wouldn't show, and that functional and basis tend to bind more than ωB97M-V does."}, {"no_barrier": "On the potential the free products can fall together into an intermediate with both the old and the new bonds with no barrier. ωB97X-D3(BJ) single points at 17 places on that approach, from +2 to -98 kJ/mol over those molecules in their lowest spins, show none over 4 kJ/mol, though one between two of them wouldn't show, and that functional and basis tend to bind more than ωB97M-V does."}], "lowest_complexes_found": [{"what": "the products' complex", "enthalpy_over_the_free_reactants_at_298_K_kJ_mol": {"ωB97M-V": -95.1, "PW6B95-D3(BJ)": -91.9, "PBE0-D3(BJ)": -80.2, "r²SCAN-D4": -88.0, "range": "14.9 kJ/mol, 17% of their mean size", "signs": "agree"}, "entropy_at_298_K_J_mol_K": -166.4, "parting": ["Nb–F 2.10 Å, order 0.44", "Ga–C 4.52 Å, order 0.00"], "forming": ["Nb–C 2.12 Å, order 1.14", "Ga–F 1.97 Å, order 0.40"], "other_bonds_between_the_two": ["F–Ga 1.99 Å, order 0.36"], "charge_on_the_first_reactants_atoms_e": -0.19}, {"what": "an intermediate with both the old and the new bonds", "enthalpy_over_the_free_reactants_at_298_K_kJ_mol": {"ωB97M-V": -50.0, "PW6B95-D3(BJ)": -49.0, "PBE0-D3(BJ)": -43.7, "r²SCAN-D4": -53.2, "range": "9.5 kJ/mol, 19% of their mean size", "signs": "agree"}, "entropy_at_298_K_J_mol_K": -172.8, "parting": ["Nb–F 2.02 Å, order 0.51", "Ga–C 2.17 Å, order 0.43"], "forming": ["Nb–C 2.38 Å, order 0.71", "Ga–F 2.00 Å, order 0.35"], "charge_on_the_first_reactants_atoms_e": -0.11}]}], "rates": {"no_saddle": "The methods enter only by the reaction's free energy, so their agreement says nothing of the rate's error.", "°C": [100, 200, 300, 400], "log10_rate_constant_cm3_per_molecule_and_s": {"ωB97M-V": [-12.4, -11.5, -10.9, -10.5], "PW6B95-D3(BJ)": [-11.8, -11.1, -10.6, -10.3], "PBE0-D3(BJ)": [-12.4, -11.6, -11.0, -10.6], "r²SCAN-D4": [-13.1, -12.1, -11.4, -10.9], "CCSD(T)": [-12.6, -11.7, -11.1, -10.7], "range": [1.3, 1.0, 0.8, 0.6]}, "ωB97M-V_log10_chance_per_collision": [-2.8, -2.0, -1.5, -1.1], "ωB97M-V_limited_at_300_°C_by": "the products' parting, so this is only a ceiling, and the need to line up can make the real rate far lower"}, "run_times": ["search over shapes, conformers and spins, with the learned potential OrbMol-v2, 4 runs (6 to 13 atoms): 19 to 30 s each on 4 vCPUs (AMD EPYC, Intel Xeon).", "ωB97X-D3(BJ) relaxations and vibrations, and single points in four functionals, in PySCF, 2 runs (6 to 9 atoms): 133 to 408 s each on 8 vCPUs (AMD EPYC).", "ωB97X-D3(BJ) relaxations and vibrations, and single points in four functionals, in PySCF, 2 runs (10 to 13 atoms): 203 to 341 s each on 4 vCPUs (AMD EPYC, Intel Xeon).", "search for a reaction's path, with the learned potential OrbMol-v2 (19 atoms): 321 s on 16 vCPUs (Intel Xeon).", "ωB97X-D3(BJ) single points along a path, in PySCF, 2 runs (19 atoms): 576 to 946 s each on 16 vCPUs (AMD EPYC, Intel Xeon).", "ωB97X-D3(BJ) relaxation of a complex, its vibrations, and single points in four functionals, in PySCF, 3 runs (19 atoms): 1,472 to 3,509 s each on 16 vCPUs (AMD EPYC, Intel Xeon).", "CCSD(T) in a triple-zeta basis, and MP2 in that and a quadruple-zeta one, in PySCF, 3 runs (6 to 13 atoms): 202 to 567 s each on 8 vCPUs (AMD EPYC, Intel Xeon).", "CCSD(T) in a triple-zeta basis, and MP2 in that and a quadruple-zeta one, in PySCF (9 atoms): 514 s on 16 vCPUs (Intel Xeon)."]}